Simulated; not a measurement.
{"formula": "Cm3SiS6Cl", "space_group": "P2_1", "property": "magnetic ground state among collinear orders", "method": {"name": "r²SCAN", "program": "dft", "known_error": "On compounds of Ce, Yb and the actinides in our tests, it told rightly whether a magnet has a net moment or is an antiferromagnet in 29 of 41, and gave moments to 30 of 43 that have no magnetic order."}, "notes": ["The moments are spins alone, and a site's is that within a sphere whose radius is about 0.4 of its atom's shortest bond.", "A label such as Cm1 counts that element's sites, in the structure's order.", "The values with spin–orbit coupling rest on a further run, with no atom moved and the spins started along c. All the others leave it out.", "Nearly all the compounds of Cm from which the hull is built are copies of like elements' compounds, so a missing competing phase is likelier than usual.", "The gap in r²SCAN is typically 20 to 30% too narrow, by our tests."], "caution": "Some of these results are doubtful; see the notes after them.", "values": {"magnetic_order": "antiferromagnetic", "kind_of_order_is_decided_in_this_method": true, "net_moment_μB_per_formula_unit": 0.0, "site_moments_μB": {"Cm1": [6.69, -6.69], "Cm2": [6.68, -6.68], "Cm3": [6.67, -6.67]}, "with_spin_orbit": {"sizes_of_spin_moments_μB": {"Cm": 6.51}}, "without_it_on_the_same_k_points": {"sizes_of_spin_moments_μB": {"Cm": 6.68}}, "list_of_orders": [{"order": "the ground state's order (spins opposed in all of the Cm1–Cm3 pairs at 4.11 Å, all of the Cm1–Cm2 pairs at 4.31 Å, none of the Cm1–Cm3 pairs at 4.71 Å, none of the Cm1–Cm2 pairs at 4.76 Å, all of the Cm3–Cm3 pairs at 5.48 Å, all of the Cm1–Cm1 pairs at 5.49 Å and all of the Cm2–Cm2 pairs at 5.58 Å)", "energy_meV_per_magnetic_atom": -5.4}, {"order": "spins opposed in all of the Cm1–Cm3 pairs at 4.11 Å, all of the Cm1–Cm2 pairs at 4.31 Å, all of the Cm1–Cm3 pairs at 4.71 Å, none of the Cm1–Cm2 pairs at 4.76 Å, none of the Cm3–Cm3 pairs at 5.48 Å, all of the Cm1–Cm1 pairs at 5.49 Å and none of the Cm2–Cm2 pairs at 5.58 Å", "energy_meV_per_magnetic_atom": -5.3}, {"order": "spins opposed in all of the Cm1–Cm3 pairs at 4.11 Å, all of the Cm1–Cm2 pairs at 4.31 Å, all of the Cm1–Cm3 pairs at 4.71 Å, all of the Cm1–Cm2 pairs at 4.76 Å, none of the Cm3–Cm3 pairs at 5.48 Å, none of the Cm1–Cm1 pairs at 5.49 Å and all of the Cm2–Cm2 pairs at 5.58 Å", "energy_meV_per_magnetic_atom": -5.2}, {"order": "parallel spins", "energy_meV_per_magnetic_atom": 0}]}, "structure": {"cell": {"a": 9.877, "b": 5.732, "c": 9.967, "beta": 118.35}, "sites": [["Cm", "2a", 0.138, 0, 0.3632], ["Cm", "2a", 0.2248, 0.998, 0.8751], ["Cm", "2a", 0.3537, 0.5024, 0.2345], ["Si", "2a", 0.338, 0.5852, 0.6709], ["S", "2a", 0.0924, 0.4739, 0.2613], ["S", "2a", 0.1146, 0.7285, 0.5954], ["S", "2a", 0.2558, 0.9703, 0.1629], ["S", "2a", 0.3335, 0.219, 0.6697], ["S", "2a", 0.4197, 0.7332, 0.5256], ["S", "2a", 0.4745, 0.7313, 0.8931], ["Cl", "2a", 0.1554, 0.4701, 0.912]], "relaxed_in": "r²SCAN", "starting_structure": "a guess, made by putting other elements into another crystal's structure, with its cell estimated from like compounds, by learned potentials and a fit to DFT's volumes"}, "ground_state": {"method": "r²SCAN", "program": "dft", "energy_above_hull_meV_per_atom": 19}, "notes_on_the_results": {"notes": ["By their coarse meshes of k-points, the list's energies can be several meV off.", "The crystal lies 19 meV per atom above another structure of this formula, one built by analogy with a form of Nd₃SiS₆Cl, in space group Pnma.", "Spins are opposed in all of the Cm1–Cm3 pairs at 4.11 Å and in all at 4.13 Å. The spins form alternating (010) layers, 2.9 Å apart. The pairs that S or Cl bridges at over 140° are Cm–S–Cm at 5.28 to 5.73 Å (145 to 152°), all parallel; Cm–S–Cm at 5.48 Å (142°) and 5.58 Å (142°), all opposed; and Cm–Cl–Cm at 5.62 Å (154°) and 5.73 Å (144°), all parallel.", "This is the lowest state found from 43 collinear starts. The list's distances and energies, per Cm, are from rougher runs with fewer k-points, on the structure relaxed from parallel spins. With the full k-points, and relaxed only where that promised a gain, this state lies 5.4 meV per Cm below parallel spins. Relaxing this order promised next to no gain, so its structure is the one to which the parallel start relaxed. The list leaves out further states, from −5.2 up."]}}